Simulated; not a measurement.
{"reaction": "AlH(CH3)2 + Zn(C2H5)2 → Al(C2H5)(CH3)2 + ZnH(C2H5)", "what": "Exchange of ligands in the gas: H on Al changes places with C2H5 on the Zn of Zn(C2H5)2.", "about": "One reaction of two uncharged molecules in the gas. The first is a precursor for atomic layer or chemical vapour deposition, a fragment of one or the product of its earlier exchanges, and the other a co-reactant, etchant, by-product or radical that it may meet. Such reactions run where doses overlap, and are only analogues of those on a surface. The reaction was listed by rule, so the same pair may react faster in another way, and its molecules may never have been made. Each is taken as a monomer, though some, such as BH3 and many of Al's, dimerise. Formulas show which atoms are joined, and no multiple bonds.", "method": {"program": "PySCF 2.15.1, in Gaussian basis sets with density fitting. Elements beyond Kr have scalar-relativistic core potentials, and lighter ones no relativity.", "search": "The learned potential OrbMol-v2 searched each molecule's shapes, conformers and spins. It sought the path from random guesses with the bonds half made, and by drawing the free molecules together, and followed each saddle down on both sides. Isomers of one complex are taken to interconvert freely.", "structures": "The lowest few forms of each molecule and the lowest path's saddles were relaxed in ωB97X-D3(BJ), in def2-TZVP with def2-SVP on C and H. So were that path's intermediates, and the reactants' complex and the deepest one where the potential binds them by over 34 kJ/mol, in one whole spin. That functional also gave the harmonic vibrations (by finite differences), the dipoles, the Mayer bond orders and the Hirshfeld charges, whose free atoms are spherical, spin-restricted Hartree–Fock ones.", "energies": "Single points on those structures in def2-TZVPD, with no counterpoise correction. ωB97M-V is the main method, and each molecule has the spin that is lowest in it. Open shells are unrestricted, and so is a singlet saddle, pair's complex or molecule with a partly filled d shell, where ωB97X-D3(BJ) finds that lower. Those states were tested for stability only in that functional, from which the others start. The d⁰ molecules of Cr, Ru and Os were tested too, unless a doubt says otherwise, but are taken as open shells only where all four functionals prefer that by 8 kJ/mol or more, since exact exchange favours it. Other singlet molecules are restricted and untested. r²SCAN has no exact exchange, and usually puts barriers too low. Spin–orbit coupling is left out, but for the levels of free O, OH and halogen atoms, which are from separate first-order PBE0 runs in our DFT code.", "CCSD(T)": "On restricted Hartree–Fock orbitals with a frozen core, in def2-TZVPP, plus MP2's change on going to def2-QZVPP. It isn't extrapolated to a complete basis. Transition metals' outer s and p shells, and the d shells of Ga to Br and In to I, are correlated in these valence bases with no counterpoise correction, which overbinds their saddles and complexes (by up to 26 kJ/mol, or 39%, in a few tests in MP2).", "thermal_terms": "Ideal gases at 1 bar, of rigid rotors with unscaled harmonic vibrations, each in one conformer. The entropy of modes under about 100 cm⁻¹ is damped by Grimme's formula. All the methods share these terms.", "rates": "Transition-state theory from the free reactants over each saddle, with Eckart's tunnelling. That is in series with their meeting, as hard spheres 5 Å across, and with the products' parting, by detailed balance with such a meeting (or for a single product, with its falling apart at kT/h). They're forward rates, in the limit of high pressure, with any complex in a steady state. An error of 10 kJ/mol changes one eightfold at 300 °C. The shared entropies' error can be tenfold too, and isn't in the spread."}, "known_errors": ["Against measurements on small molecules, ωB97M-V missed three of our five marks. Its reaction enthalpies are off by 7 kJ/mol on average (8%) in 27 cases with no transition metal, which passed, and by 20 (24%) in 14 with one, which missed. Its 16 rates of abstraction are off threefold on average, which passed. Its 12 other rates are off twentyfold, and their changes between like cases by 106%, which missed. The worst are its only two of transition metals: Ti(NMe2)4 with NH3 is ten million times too slow, for no known reason, and Fe(CO)4 with H2, which changes spin, 20,000 times too fast. Its 20 activation energies are off by 7 kJ/mol (42%), which missed. In that order CCSD(T), which lacks that Ti case, is off by 6%, 16%, elevenfold, eightfold and 21%. Four more cases have no calculated rate. Nearly all the rates are of silanes and germanes, and none is of Mo, W, Ru, Rh or Ir, nor of an exchange between centres, a silylation, an addition to an oxo or a transfer of O.", "In 47 random cases with a rate, most of them small, a separate search from other random starts gave one over ten times higher in 1 (2%), by 300,000 times, and over ten times lower in 2.", "DFT refines only the potential's lowest saddle for a stage, unless that fails. "], "molecules": {"AlH(CH3)2": {"spin": "singlet", "reacting_bonds": ["Al–H 1.59 Å, order 0.94"], "charges_e": ["Al +0.55"], "dipole_D": 0.75, "symmetry_number": 2}, "Zn(C2H5)2": {"spin": "singlet", "reacting_bonds": ["Zn–C 1.96 Å, order 0.97"], "charges_e": ["Zn +0.48"], "dipole_D": 0.13, "symmetry_number": 2}, "Al(C2H5)(CH3)2": {"spin": "singlet", "reacting_bonds": ["Al–C 1.96 Å, order 1.01"], "charges_e": ["Al +0.58"], "dipole_D": 0.1, "symmetry_number": 1}, "ZnH(C2H5)": {"spin": "singlet", "reacting_bonds": ["Zn–H 1.54 Å, order 0.94"], "charges_e": ["Zn +0.41"], "dipole_D": 0.54, "symmetry_number": 1}}, "reaction_enthalpy_at_298_K_kJ_mol": {"ωB97M-V": -21.4, "PW6B95-D3(BJ)": -18.4, "PBE0-D3(BJ)": -19.3, "r²SCAN-D4": -19.7, "CCSD(T)": -9.5, "range": "11.9 kJ/mol, 67% of their mean size", "signs": "agree"}, "of_which_zero_point_kJ_mol": -0.4, "reaction_entropy_at_298_K_J_mol_K": -1.9, "ωB97M-V_reaction_free_energy_at_1_bar_kJ_mol": {"100 °C": -21.0, "200 °C": -21.3, "300 °C": -21.6, "400 °C": -22.1}, "paths": [{"whole_spin": "singlet", "tries": 88, "path": "The lowest found. A lower one may exist.", "stages": [{"no_barrier": "On the potential the free reactants can fall together into an intermediate with both the old and the new bonds with no barrier. ωB97X-D3(BJ) single points at 25 places on that approach, from +4 to -112 kJ/mol over those molecules in their lowest spins, show none over 4 kJ/mol, though one between two of them wouldn't show, and that functional and basis tend to bind more than ωB97M-V does."}, {"no_barrier": "On the potential the free products can fall together into an intermediate with both the old and the new bonds with no barrier. ωB97X-D3(BJ) single points at 22 places on that approach, from +3 to -92 kJ/mol over those molecules in their lowest spins, show none over 4 kJ/mol, though one between two of them wouldn't show, and that functional and basis tend to bind more than ωB97M-V does."}], "lowest_complexes_found": [{"what": "the products' complex", "enthalpy_over_the_free_reactants_at_298_K_kJ_mol": {"ωB97M-V": -87.3, "PW6B95-D3(BJ)": -91.5, "PBE0-D3(BJ)": -93.9, "r²SCAN-D4": -97.5, "range": "10.2 kJ/mol, 11% of their mean size", "signs": "agree"}, "entropy_at_298_K_J_mol_K": -180.0, "parting": ["Al–H 1.79 Å, order 0.34", "Zn–C 3.57 Å, order 0.00"], "forming": ["Al–C 1.96 Å, order 1.02", "Zn–H 1.68 Å, order 0.61"], "other_bonds_between_the_two": ["Al–Zn 2.52 Å, order 0.20", "C–Zn 2.25 Å, order 0.41"], "charge_on_the_first_reactants_atoms_e": -0.04}, {"what": "an intermediate with both the old and the new bonds", "enthalpy_over_the_free_reactants_at_298_K_kJ_mol": {"ωB97M-V": -86.3, "PW6B95-D3(BJ)": -89.7, "PBE0-D3(BJ)": -93.4, "r²SCAN-D4": -97.1, "range": "10.8 kJ/mol, 12% of their mean size", "signs": "agree"}, "entropy_at_298_K_J_mol_K": -183.5, "parting": ["Al–H 1.80 Å, order 0.31", "Zn–C 2.26 Å, order 0.38"], "forming": ["Al–C 2.09 Å, order 0.67", "Zn–H 1.67 Å, order 0.64"], "other_bonds_between_the_two": ["Al–Zn 2.52 Å, order 0.20"], "charge_on_the_first_reactants_atoms_e": -0.13}, {"what": "the reactants' complex", "enthalpy_over_the_free_reactants_at_298_K_kJ_mol": {"ωB97M-V": -40.1, "PW6B95-D3(BJ)": -45.8, "PBE0-D3(BJ)": -45.2, "r²SCAN-D4": -47.7, "range": "7.6 kJ/mol, 17% of their mean size", "signs": "agree"}, "entropy_at_298_K_J_mol_K": -180.7, "parting": ["Al–H 1.59 Å, order 0.96", "Zn–C 2.05 Å, order 0.70"], "forming": ["Al–C 2.28 Å, order 0.35", "Zn–H 3.96 Å, order 0.00"], "other_bonds_between_the_two": ["Al–Zn 2.51 Å, order 0.16", "C–Zn 2.61 Å, order 0.15"], "charge_on_the_first_reactants_atoms_e": -0.19}]}], "rates": {"no_saddle": "The methods enter only by the reaction's free energy, so their agreement says nothing of the rate's error.", "°C": [100, 200, 300, 400], "log10_rate_constant_cm3_per_molecule_and_s": {"ωB97M-V": [-9.5, -9.4, -9.4, -9.3], "PW6B95-D3(BJ)": [-9.5, -9.4, -9.4, -9.3], "PBE0-D3(BJ)": [-9.5, -9.4, -9.4, -9.3], "r²SCAN-D4": [-9.5, -9.4, -9.4, -9.3], "CCSD(T)": [-9.5, -9.4, -9.4, -9.4], "range": [0.0, 0.0, 0.0, 0.1]}, "ωB97M-V_log10_chance_per_collision": [0.0, 0.0, 0.0, 0.0], "ωB97M-V_limited_at_300_°C_by": "the reactants' meeting, so this is only a ceiling, and the need to line up can make the real rate far lower"}, "run_times": ["search over shapes, conformers and spins, with the learned potential OrbMol-v2, 4 runs (9 to 16 atoms): 15 to 41 s each on 4 vCPUs (AMD EPYC).", "ωB97X-D3(BJ) relaxations and vibrations, and single points in four functionals, in PySCF, 3 runs (9 to 16 atoms): 106 to 486 s each on 4 vCPUs (AMD EPYC).", "ωB97X-D3(BJ) relaxations and vibrations, and single points in four functionals, in PySCF (15 atoms): 303 s on 8 vCPUs (AMD EPYC).", "search for a reaction's path, with the learned potential OrbMol-v2 (25 atoms): 862 s on 16 vCPUs (AMD EPYC).", "ωB97X-D3(BJ) single points along a path, in PySCF, 2 runs (25 atoms): 485 to 559 s each on 8 vCPUs (AMD EPYC, Intel Xeon).", "ωB97X-D3(BJ) relaxation of a complex, its vibrations, and single points in four functionals, in PySCF, 3 runs (25 atoms): 2,093 to 2,479 s each on 8 vCPUs (AMD EPYC).", "CCSD(T) in a triple-zeta basis, and MP2 in that and a quadruple-zeta one, in PySCF (10 atoms): 158 s on 4 vCPUs (AMD EPYC).", "CCSD(T) in a triple-zeta basis, and MP2 in that and a quadruple-zeta one, in PySCF, 2 runs (15 to 16 atoms): 735 to 1,568 s each on 16 vCPUs (AMD EPYC).", "CCSD(T) in a triple-zeta basis, and MP2 in that and a quadruple-zeta one, in PySCF (9 atoms): 245 s on 8 vCPUs (AMD EPYC)."]}